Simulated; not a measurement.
{"series": "Paramagnetic pairs with a vacancy of Zn in wurtzite ZnO, at the charge +1", "what_changes": "its partner (a small v is a vacancy)", "about": "These values are gathered from the members' own records, and the series may have further members that aren't given here. A pair of members is compared in the methods that have both. The methods disagree on it if two put it in opposite orders, each by more than any stated margin, and it's otherwise too close to tell if one is within that margin. Signs are counted likewise. A percentage is null where the mean size is within the margin. Agreement between methods doesn't show that they're right.", "quantities": [{"quantity": "the principal hyperfine coupling of ¹⁷O, for the shell and along the axis where it's largest in HSE06, in MHz", "methods_and_checks": ["These are calculated by DFT in VASP, in HSE06, a dielectric-dependent PBE0, r²SCAN and PBEsol, all at HSE06's static structure, with no spin–orbit coupling. Even in the hybrids, a small isotropic part can be off by tens of per cent or more for that reason, as each record's tests on radicals show. Each cell has one k-point. For the same spin density a coupling goes as 1/S. Against measured couplings, HSE06's median error in size was 7% for nuclei other than transition-metal guests' own, which passed our check, and 39% for those, which missed it: d³ and d⁵ ions were too small, and the d⁷ and d⁸ ions of Co, Ni and Cu too large."], "members": [{"member": "Ag_Zn, S = 1", "note": "another state is close. In PBEsol this coupling differs between the one k-point and a mesh by 11% of the larger.", "HSE06": -154.0, "DD-PBE0": -151.0, "r²SCAN": -122.0, "PBEsol": -58.6}, {"member": "Al_Zn, S = 1", "HSE06": -152.0, "DD-PBE0": -149.0, "r²SCAN": -118.0, "PBEsol": -65.1}, {"member": "Cu_Zn, S = 2", "note": "another state is close; its one k-point may be rough; the PAW file's error in its metal's a is large", "HSE06": -76.8, "DD-PBE0": -75.3, "r²SCAN": -58.3, "PBEsol": -32.2}, {"member": "F_O, S = 1", "HSE06": -152.0, "DD-PBE0": -148.0, "r²SCAN": -116.0, "PBEsol": -63.4}, {"member": "Ga_Zn, S = 1", "HSE06": -153.0, "DD-PBE0": -150.0, "r²SCAN": -120.0, "PBEsol": -65.9}, {"member": "H_i, S = 1", "HSE06": -149.0, "DD-PBE0": -146.0, "r²SCAN": -105.0, "PBEsol": -56.7}, {"member": "In_Zn, S = 1", "HSE06": -154.0, "DD-PBE0": -151.0, "r²SCAN": -121.0, "PBEsol": -65.1}, {"member": "Mg_Zn, S = 3/2", "note": "In PBEsol this coupling differs between the one k-point and a mesh by 13% of the larger.", "HSE06": -100.0, "DD-PBE0": -98.0, "r²SCAN": -79.2, "PBEsol": -41.5}, {"member": "N_O, S = 1", "HSE06": -78.5, "DD-PBE0": -75.9, "PBEsol": -52.8}, {"member": "S_O, S = 1/2", "HSE06": -197.0, "DD-PBE0": -194.0, "r²SCAN": -197.0, "PBEsol": -155.0}, {"member": "Si_Zn, S = 1/2", "HSE06": -309.0, "DD-PBE0": -303.0, "r²SCAN": -243.0, "PBEsol": -138.0}, {"member": "Sn_Zn, S = 1/2", "HSE06": -307.0, "DD-PBE0": -301.0, "r²SCAN": -234.0, "PBEsol": -134.0}, {"member": "v_O, S = 1/2", "HSE06": -303.0, "DD-PBE0": -296.0, "r²SCAN": -223.0, "PBEsol": -129.0}]}, {"quantity": "the principal hyperfine coupling of ⁶⁷Zn, for the shell and along the axis where it's largest in HSE06, in MHz", "methods_and_checks": ["These are calculated by DFT in VASP, in HSE06, a dielectric-dependent PBE0, r²SCAN and PBEsol, all at HSE06's static structure, with no spin–orbit coupling. Even in the hybrids, a small isotropic part can be off by tens of per cent or more for that reason, as each record's tests on radicals show. Each cell has one k-point. For the same spin density a coupling goes as 1/S. Against measured couplings, HSE06's median error in size was 7% for nuclei other than transition-metal guests' own, which passed our check, and 39% for those, which missed it: d³ and d⁵ ions were too small, and the d⁷ and d⁸ ions of Co, Ni and Cu too large."], "members": [{"member": "Ag_Zn, S = 1", "note": "another state is close", "HSE06": -12.5, "DD-PBE0": -12.7, "r²SCAN": -13.1, "PBEsol": -9.88}, {"member": "Al_Zn, S = 1", "HSE06": -12.0, "DD-PBE0": -12.2, "r²SCAN": -13.1, "PBEsol": -10.2}, {"member": "Cu_Zn, S = 2", "note": "another state is close; its one k-point may be rough; the PAW file's error in its metal's a is large", "HSE06": -6.05, "DD-PBE0": -6.11, "r²SCAN": -6.68, "PBEsol": -4.83}, {"member": "F_O, S = 1", "HSE06": -11.4, "DD-PBE0": -11.5, "r²SCAN": -12.4, "PBEsol": -9.8}, {"member": "Ga_Zn, S = 1", "HSE06": -11.8, "DD-PBE0": -12.0, "r²SCAN": -13.1, "PBEsol": -10.2}, {"member": "H_i, S = 1", "HSE06": -11.4, "DD-PBE0": -11.5, "r²SCAN": -11.6, "PBEsol": -9.08}, {"member": "In_Zn, S = 1", "HSE06": -11.7, "DD-PBE0": -11.9, "r²SCAN": -13.2, "PBEsol": -10.2}, {"member": "Mg_Zn, S = 3/2", "HSE06": -7.59, "DD-PBE0": -7.66, "r²SCAN": -8.42, "PBEsol": -6.76}, {"member": "N_O, S = 1", "HSE06": 23.8, "DD-PBE0": 24.2, "r²SCAN": 25.4, "PBEsol": 30.8}, {"member": "S_O, S = 1/2", "HSE06": 14.9, "DD-PBE0": 15.1, "r²SCAN": 16.1, "PBEsol": 23.7}, {"member": "Si_Zn, S = 1/2", "HSE06": -22.8, "DD-PBE0": -23.1, "r²SCAN": -25.0, "PBEsol": -19.2}, {"member": "Sn_Zn, S = 1/2", "HSE06": -23.8, "DD-PBE0": -24.1, "r²SCAN": -25.3, "PBEsol": -19.1}, {"member": "v_O, S = 1/2", "HSE06": -24.2, "DD-PBE0": -24.4, "r²SCAN": -24.9, "PBEsol": -18.7}], "agreement": {"margin": 1.0, "all methods": {"on_each_member's_sign": {"agree": 13, "disagree": 0}, "on_each_pair's_order": {"agree": 60, "disagree": 0, "too_close_to_tell": 18}}, "DD-PBE0 against HSE06": {"on_each_member's_sign": {"agree": 13, "disagree": 0}, "on_each_pair's_order": {"agree": 63, "disagree": 0, "too_close_to_tell": 15}, "mean_difference": -0.102, "mean_absolute_difference_as_percent_of_the_mean_size": 1.3, "mean_absolute_difference_in_changes_between_members_as_percent_of_their_mean_size": 1.4}, "r²SCAN against HSE06": {"on_each_member's_sign": {"agree": 13, "disagree": 0}, "on_each_pair's_order": {"agree": 61, "disagree": 0, "too_close_to_tell": 17}, "mean_difference": -0.674, "mean_absolute_difference_as_percent_of_the_mean_size": 7.4, "mean_absolute_difference_in_changes_between_members_as_percent_of_their_mean_size": 7.9}, "PBEsol against HSE06": {"on_each_member's_sign": {"agree": 13, "disagree": 0}, "on_each_pair's_order": {"agree": 60, "disagree": 0, "too_close_to_tell": 18}, "mean_difference": 3.31, "mean_absolute_difference_as_percent_of_the_mean_size": 22.2, "mean_absolute_difference_in_changes_between_members_as_percent_of_their_mean_size": 18.9}}}]}